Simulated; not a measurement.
{"property": "nucleation of a metal on a surface: a small cluster, flat against heaped", "metal": "Nb", "atoms": 5, "substrate": "bare TiC(100)", "series": ["Nb clusters on bare TiC(100), by the number of atoms", "Clusters of 5 atoms on bare TiC(100), by the metal", "Clusters of 5 Nb atoms, by the substrate"], "slab": "The slab was cut from the bulk crystal, with 4 atomic layers. The lowest 2 are held at the bulk's places. Its cell has 104 atoms. ", "method": "Plane-wave PAW DFT, with a dipole correction, a 3×3 k-mesh and 0.15 eV of Gaussian smearing, from which the energies are extrapolated to none. r²SCAN+rVV10 (cutoff 450 eV) chose the structures. RPBE (420 eV) and PBEsol (420 eV) relaxed those again wherever they give a value, with no wider search. All are on r²SCAN+rVV10's lattice. In the DFT code each final energy had a search for lower electronic states with collinear spins, which doesn't try every magnetic order. There is no spin–orbit, zero-point or thermal term, and no vibrations were calculated. The free atom is in each method's lowest state, which needn't be the real atom's.", "search": "The learned potentials PET-MAD-S v1.6.0 and PET-OMat-S v1.0.0 (with D3) and a third one relaxed 470 random, grown and altered starts, and any that split or came within 4.3 Å of its periodic image was dropped. r²SCAN+rVV10 at 450 eV on a 2×2 k-mesh shifted off Γ began to relax 22 of their low structures, and went on with 5, of which 2 had the full settings. A potential also chose some of the relaxations' steps, but every structure here ends on DFT's own forces (at most 0.06 eV/Å, or 0.08 in the other relaxed methods).", "definitions": "A cluster is heaped if an atom sits on top of others, or stands over 1.2 Å above one and clearly further from the slab, so an upright one counts. Any other is called flat, and can be tilted, puckered or even three-dimensional. Either may be a saddle. One under which a bond of the slab has parted counts apart, as reacted. Reactions, alloying and defects weren't searched for. But for their difference, the energies are of the lower of flat and heaped, and a positive binding is a gain.", "known_errors": "This method missed our own marks against measurements. In r²SCAN+rVV10, dimers' binding on metals had a median error of 47% (0.09 eV; always guessing the measured median gives 34%), too strong in 6 of 14, with the right sign in 10 of 11 changes over 0.1 eV. Lone atoms' binding, nearly all on metals, had a median error of 26% (0.53 eV; always guessing the measured median gives 15%), too strong in 21 of 26, with the right sign in 48 of 62 changes over 0.1 eV. Whether the flat cluster of six is the lower gave the observed wetting in 50 of 59 pairs, and wrongly said 'wets' in 9 and 'does not wet' in 0, while guessing that metals alone are wetted gets 50. No nitride, silica or passivated face was among these. A search of twice the effort from another seed, on 25 random pairs of this sort, ended over 0.1 eV lower for 8 of 129 structures and as much higher for 1 (by at most 1.2 eV, or 11% of that one's binding against free atoms). It found 6 forms that the first hadn't, and missed 3. With a denser mesh (and a metal one layer thicker) or a wider sheet, the binding per atom of 12 clusters of four against free atoms moved by at most 0.09 eV (2%). Heaped less flat moved by at most 0.11 eV (10% of its mean size), but for one case whose new search missed the lowest heap, by 2.0 eV.", "doubts": ["Some of these results are doubtful; see the notes after them."], "energies_eV": {"heaped less flat, for the whole cluster (positive if flat is lower)": {"r²SCAN+rVV10": 0.55, "RPBE": 0.56, "PBEsol": 0.58}, "binding per atom, against lone adatoms": {"r²SCAN+rVV10": 0.97, "RPBE": 0.94, "PBEsol": 1.06}, "binding of the last atom, against a lone adatom": {"r²SCAN+rVV10": 0.8, "RPBE": 0.83, "PBEsol": 0.93}, "energy per atom over the bulk metal": {"r²SCAN+rVV10": 1.25, "RPBE": 1.18, "PBEsol": 1.22}, "binding per atom, against free atoms": {"r²SCAN+rVV10": 5.51, "RPBE": 5.21, "PBEsol": 6.49}, "binding against two clusters, of 3 and 2 atoms": {"r²SCAN+rVV10": 1.91, "RPBE": 1.43, "PBEsol": 1.74}}, "agreement_on_the_sign": {"heaped less flat, for the whole cluster (positive if flat is lower)": "all 3 methods agree", "binding per atom, against lone adatoms": "all 3 methods agree"}, "structures_in_r²SCAN+rVV10": {"surface_cell_ang": [[11.02, 0.0], [0.0, 11.02]], "flat": {"shape": "planar", "raised_atoms": 0, "distances_between_neighbours_ang": [2.39, 2.47, 2.64, 2.76, 2.95, 3.03, 3.31], "each_atom's_nearest_in_the_slab_ang": ["C 2.10", "C 2.07", "C 2.22", "C 2.03", "C 2.03, C 2.11"], "heights_over_the_clean_slab's_highest_atom_but_H_ang": [2.11, 2.04, 2.18, 2.02, 1.83], "largest_move_of_a_slab_atom_but_H_ang": 0.42, "bader_charge_e": 2.01, "atoms'_Hirshfeld_moments_muB": [0.2, 0.2, 0.5, 0.2, 0.4], "moment_of_the_cell_muB": 1.6, "work_function_eV": 3.45, "binding_within_the_cluster_lifted_off_and_frozen_eV": 12.55, "binding_of_that_frozen_cluster_to_the_slab_eV": 15.02, "distance_to_its_periodic_image_ang": 5.7, "atoms_from_its_middle_ang": ["Nb -0.34 -1.08 0.07", "Nb 1.32 0.75 0.00", "Nb -1.08 1.86 0.15", "Nb -2.79 0.21 -0.02", "Nb 2.89 -1.74 -0.21"], "nearest_slab_atoms_ang": ["C 3.88 -0.75 -1.68", "C -2.95 0.13 -2.04", "C 1.37 1.02 -2.05", "C -0.39 -1.54 -1.98", "C 2.24 -3.16 -1.62", "C -1.19 2.70 -1.90", "Ti 1.64 -1.07 -2.24", "Ti -0.81 0.60 -2.23", "Ti 4.42 -2.92 -2.17", "Ti -3.36 2.31 -2.11", "Ti -2.51 -2.03 -2.12", "Ti -5.03 -0.29 -2.13", "Ti 3.50 1.49 -2.13", "Ti 0.94 3.17 -2.13"]}, "heaped": {"shape": "three-dimensional", "raised_atoms": 1, "distances_between_neighbours_ang": [2.48, 2.48, 2.48, 2.48, 3.16, 3.16, 3.16, 3.16], "each_atom's_nearest_in_the_slab_ang": ["C 1.96", "C 1.96", "C 1.96", "Ti 3.14", "C 1.96"], "heights_over_the_clean_slab's_highest_atom_but_H_ang": [1.99, 1.99, 1.99, 3.06, 1.99], "largest_move_of_a_slab_atom_but_H_ang": 0.09, "bader_charge_e": 1.57, "atoms'_Hirshfeld_moments_muB": [-0.1, -0.1, -0.1, -0.1, -0.1], "moment_of_the_cell_muB": -0.6, "work_function_eV": 3.17, "binding_within_the_cluster_lifted_off_and_frozen_eV": 12.33, "binding_of_that_frozen_cluster_to_the_slab_eV": 14.68, "distance_to_its_periodic_image_ang": 6.7, "atoms_from_its_middle_ang": ["Nb -2.19 -0.44 -0.21", "Nb -0.44 2.19 -0.21", "Nb 2.19 0.44 -0.21", "Nb 0.00 0.00 0.86", "Nb 0.44 -2.19 -0.21"], "nearest_slab_atoms_ang": ["C -0.43 2.13 -2.18", "C 2.13 0.43 -2.18", "C -2.13 -0.43 -2.18", "C 0.43 -2.13 -2.18", "Ti -0.87 4.29 -2.34", "Ti 0.87 -4.29 -2.34", "Ti -4.29 -0.87 -2.34", "Ti 4.29 0.87 -2.34", "Ti -2.62 1.75 -2.29", "Ti -1.75 -2.62 -2.29", "Ti 2.62 -1.75 -2.29", "Ti 1.75 2.62 -2.29", "Ti 0.00 0.00 -2.28"]}}, "lone_adatom": {"binding_against_the_free_atom_eV": {"r²SCAN+rVV10": 4.55, "RPBE": 4.27, "PBEsol": 5.43}, "in_r²SCAN+rVV10": {"each_atom's_nearest_in_the_slab_ang": ["C 2.01, C 2.01"], "heights_over_the_clean_slab's_highest_atom_but_H_ang": [1.73], "largest_move_of_a_slab_atom_but_H_ang": 0.34, "bader_charge_e": 0.84, "atoms'_Hirshfeld_moments_muB": [0.0], "moment_of_the_cell_muB": 0.0, "work_function_eV": 3.78}}, "free_atom's_unpaired_electrons": {"r²SCAN+rVV10": 5.0, "RPBE": 5.0, "PBEsol": 5.0}, "bulk_metal_cohesive_energy_eV": {"r²SCAN+rVV10": 6.76, "RPBE": 6.39, "PBEsol": 7.7}, "clean_slab_in_r²SCAN+rVV10": {"work_function_eV": 4.5}, "other_runs": "Those of the lone adatom, the clean slab and the other references are in this pair's record of two atoms, and each smaller cluster's in its own.", "notes_on_the_results": {"doubts": ["With 3 Nb a reacted structure lies lower in r²SCAN+rVV10, so the intact ones that the energies use are only metastable.", "The program questioned the state or energy of the free atom in PBEsol (fractionally_occupied_shell)."]}, "run_times": ["relaxations with a learned potential, and not DFT, 5 runs (109 atoms): 1 to 14 s each on one shared H100.", "search for a cluster's structures on the learned potential PET-MAD-S v1.6.0 (109 atoms): 1,097 s on 8 vCPUs (AMD EPYC).", "search for a cluster's structures on the learned potential PET-OMat-S v1.0.0 (109 atoms): 339 s on 8 vCPUs (AMD EPYC).", "r²SCAN+rVV10 points of a first look at a cluster, in the DFT code, 9 runs (109 atoms): 10 to 20 s each on one H100.", "r²SCAN+rVV10 points of a first look at a cluster (first steps chosen on PET-MAD-S v1.6.0, corrected to them), in the DFT code, 6 runs (109 atoms): 20 to 25 s each on one H100.", "r²SCAN+rVV10 points of a first look at a cluster (first steps chosen on PET-OMat-S v1.0.0, corrected to them), in the DFT code, 7 runs (109 atoms): 17 to 25 s each on one H100.", "r²SCAN+rVV10 points that relax a cluster (first steps chosen on PET-MAD-S v1.6.0, corrected to them), in the DFT code (109 atoms): 24 s on one H100.", "r²SCAN+rVV10 points that relax a cluster (first steps chosen on PET-OMat-S v1.0.0, corrected to them), in the DFT code (109 atoms): 19 s on one H100.", "r²SCAN+rVV10 points that relax a cluster, with the search for lower states (first steps chosen on PET-MAD-S v1.6.0, corrected to them), in the DFT code (109 atoms): 145 s on one H100.", "r²SCAN+rVV10 points that relax a cluster, with the search for lower states, in the DFT code (109 atoms): 155 s on one H100.", "RPBE points that relax a cluster, with the search for lower states (first steps chosen on PET-MAD-S v1.6.0, corrected to them), in the DFT code (109 atoms): 72 s on one H100.", "PBEsol points that relax a cluster, with the search for lower states (first steps chosen on PET-MAD-S v1.6.0, corrected to them), in the DFT code (109 atoms): 51 s on one H100.", "r²SCAN+rVV10 single points of a cluster lifted off its slab, with the search for lower states, in the DFT code, 2 runs (5 atoms): 23 to 33 s each on one H100.", "RPBE points that relax a cluster, with the search for lower states, in the DFT code (109 atoms): 37 s on one H100.", "PBEsol points that relax a cluster, with the search for lower states, in the DFT code (109 atoms): 34 s on one H100."]}